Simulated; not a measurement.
{"formula": "FrMgSbTe3", "space_group": "P2_1/m", "property": "Bader charges", "method": {"name": "r²SCAN+rVV10, with Bader's analysis of the density", "program": "our DFT code", "known_error": "In our tests on over 100 crystals, our DFT code's and VASP's mean charges of an element differed by 0.01 e in the median, and by about 0.3 e at most, in perchlorates, where our DFT code's match a calculation with all the electrons."}, "notes": ["Sites are numbered by element in the order of the structure's list, and are given only where an element's atoms differ by 0.05 e or more.", "A Bader charge is not an oxidation state: in a salt it's usually smaller, and in an alloy it also counts how the atoms share the space.", "Our own script averages the atoms' charges, and gives any maximum of the density on a bond between two like atoms of a non-metal or metalloid to those atoms.", "The values leave out spin–orbit coupling.", "The remaining notes are on the crystal's structure and ground state.", "Nearly all the compounds of Fr from which the hull is built are copies of like elements' compounds, so a missing competing phase is likelier than usual.", "The gap in r²SCAN+rVV10 is typically 20 to 30% too narrow, by our tests.", "With spin–orbit coupling a gap in r²SCAN+rVV10 is usually too narrow, so it needn't be nearer the real one than the gap without."], "values": {"mean_charges_e": {"Fr": 0.78, "Mg": 1.59, "Sb": 0.68, "Te": -1.02}, "charges_of_unlike_sites_e": {"Te1": -0.96, "Te2": -0.59, "Te3": -1.5}, "mean_basin_volumes_Å3": {"Fr": 44.9, "Mg": 7.4, "Sb": 25.9, "Te": 50.3}}, "structure": {"cell": {"a": 10.221, "b": 4.522, "c": 11.079, "beta": 111.22}, "sites": [["Fr", "2e", 0.2195, 0.25, 0.2542], ["Mg", "2e", 0.0867, 0.25, 0.616], ["Sb", "2e", 0.6698, 0.25, 0.1205], ["Te", "2e", 0.1238, 0.25, 0.8786], ["Te", "2e", 0.5262, 0.25, 0.8467], ["Te", "2e", 0.7968, 0.25, 0.4566]], "relaxed_in": "r²SCAN+rVV10", "starting_structure": "a guess, made by putting other elements into another crystal's structure, with its cell estimated from like compounds, by learned potentials and a fit to DFT's volumes"}, "ground_state": {"method": "r²SCAN+rVV10", "program": "our DFT code", "energy_above_hull_meV_per_atom": 17, "magnetic_order": "none"}, "notes_on_the_results": {"notes": ["The basins leave out 4% of the cell, where the density is under 0.001 electrons per bohr³."]}, "run_times": {"this_property": ["Our DFT code, r²SCAN+rVV10 single point with Bader charges (12 atoms, 80 k-points): 36 s on 16 vCPUs (Intel Xeon)."]}}